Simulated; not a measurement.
{"formula": "BaYGe4N7", "space_group": "P6_3mc", "property": "lattice thermal conductivity", "of": {"temperature_K": 600}, "method": {"name": "the phonons' Boltzmann equation with three-phonon, four-phonon and isotope scattering, and wave-like tunnelling between branches, on forces from r²SCAN", "program": "The DFT code, phono3py 4.13 and FourPhonon 1.3, with our own scripts for the force constants", "known_error": "In our test of r²SCAN near 300 K on 44 crystals that are bonded in three dimensions, it lay typically 13% above single crystals' measured values and 50% above polycrystals', and one in ten was off by a factor of 2."}, "notes": ["The crystal is taken as perfectly ordered, and any mixing of its elements on one kind of site, as in a solid solution, would usually lower the conductivity, and greatly if their masses differ widely.", "The conductivity is a mean over directions, for the perfect lattice as it is at 0 K, whether or not that survives to this temperature.", "The force constants were fitted to the forces in 54 randomly displaced supercells, with Born charges found by perturbation theory with r²SCAN.", "The strongest bonds set the cubic forces' share, which says little of a loosely held atom.", "The carriers' medians are weighted by the heat that each mode carries, and that of the free path needn't be the product of the other two. These medians follow whichever modes still carry the heat, so more scattering can raise them.", "Branches are counted from the lowest at each wavevector.", "The phonons' mesh has 245 wavevectors, and a listed mode's share of the heat is that of all its equivalent wavevectors together. The modes nearest Γ also stand for the longer waves that the mesh misses, so their shares, and those of the lowest frequencies, depend on the mesh. The four-phonon rates are sampled at random, so the lifetime and share of a mode that is scattered mostly that way can be far off.", "Tunnelling between branches is in the conductivity, and is left out of the shares of the heat and of the medians.", "An element's sites are numbered in the order in which the structure lists them.", "Wavevectors q are in the reciprocal axes of the conventional cell.", "The remaining notes are on the crystal's structure and ground state.", "The gap in r²SCAN is typically 20 to 30% too narrow, by our tests."], "values": {"conductivity_W_per_m_K": 3.4, "conductivity_by_axis_W_per_m_K": {"a": 3.4, "b": 3.4, "c": 3.6}, "isotopically_pure_conductivity_W_per_m_K": 3.5, "conductivity_in_100_nm_grains_W_per_m_K": 2.6, "frequency_below_which_heat_is_carried_in_100_nm_grains_cm-1": {"50%": 74, "90%": 307}, "percent_of_heat_by_the_lowest_three_branches_in_100_nm_grains": 52, "lattice_thermal_diffusivity_mm2_per_s": 1.2, "isochoric_heat_capacity_MJ_per_m3_K": 2.78, "heat_carriers": {"median_free_path_nm": 30, "median_speed_km_per_s": 3.4, "median_lifetime_ps": 8.1, "percent_of_heat_capacity_that_carries_half_the_heat": 0.4}, "frequency_below_which_heat_is_carried_cm-1": {"50%": 61, "90%": 234}, "percent_of_heat_by_frequency_cm-1": {"0 to 50": 32, "50 to 100": 35, "100 to 150": 15, "150 to 200": 5, "200 to 250": 4, "250 to 300": 2, "300 to 350": 1, "350 to 400": 1, "400 to 450": 1, "over 450": 5}, "percent_of_heat_by_branch": {"1": 16, "2": 25, "3": 23, "4": 1, "5": 1, "6": 1, "7 to 78": 33}, "modes_that_carry_the_most_heat": [{"branch": 3, "at": "q = (1/7, 0, 0)", "equivalent_wavevectors": 6, "frequency_cm-1": 59, "speed_km_per_s": 6.2, "lifetime_ps": 14, "percent_of_heat": 9.9}, {"branch": 3, "at": "q = (1/7, 0, 1/5)", "equivalent_wavevectors": 12, "frequency_cm-1": 71, "speed_km_per_s": 5.5, "lifetime_ps": 8.2, "percent_of_heat": 7.6}, {"branch": 2, "at": "q = (1/7, 0, 1/5)", "equivalent_wavevectors": 12, "frequency_cm-1": 43, "speed_km_per_s": 3.6, "lifetime_ps": 18, "percent_of_heat": 7.3}, {"branch": 2, "at": "q = (1/7, 0, 0)", "equivalent_wavevectors": 6, "frequency_cm-1": 33, "speed_km_per_s": 3.7, "lifetime_ps": 27, "percent_of_heat": 6.9}, {"branch": 3, "at": "q = (0, 0, 1/5)", "equivalent_wavevectors": 2, "frequency_cm-1": 46, "speed_km_per_s": 6.8, "lifetime_ps": 22, "percent_of_heat": 4.8}, {"branch": 1, "at": "q = (1/7, 0, 1/5)", "equivalent_wavevectors": 12, "frequency_cm-1": 41, "speed_km_per_s": 3.4, "lifetime_ps": 9.8, "percent_of_heat": 3.5}, {"branch": 1, "at": "q = (1/7, 0, 0)", "equivalent_wavevectors": 6, "frequency_cm-1": 33, "speed_km_per_s": 3.4, "lifetime_ps": 12, "percent_of_heat": 2.8}, {"branch": 2, "at": "q = (0, 0, 1/5)", "equivalent_wavevectors": 2, "frequency_cm-1": 25, "speed_km_per_s": 3.8, "lifetime_ps": 41, "percent_of_heat": 2.8}], "heat_capacity_weighted_anharmonic_linewidth_percent_of_frequency": 2.6, "that_linewidth_without_four_phonon_scattering_percent": 1.6, "cubic_forces_at_classical_thermal_displacements_percent_of_harmonic": 20, "four_phonon_percent_of_heat_carrying_phonons_scattering": 19, "tunnelling_percent_of_conductivity": 13}, "structure": {"cell": {"a": 6.288, "c": 10.272}, "sites": [["Ba", "2b", "1/3", "2/3", 0], ["Y", "2b", "1/3", "2/3", 0.3724], ["Ge", "2a", 0, 0, 0.448], ["Ge", "6c", 0.1734, 0.8266, 0.6828], ["N", "2a", 0, 0, 0.2563], ["N", "6c", 0.1581, 0.8419, 0.5053], ["N", "6c", 0.4933, 0.5067, 0.7398]], "relaxed_in": "r²SCAN", "starting_structure": "a guess, made by putting other elements into another crystal's structure, and relaxing or resizing it with learned potentials"}, "ground_state": {"method": "r²SCAN", "program": "dft", "energy_above_hull_meV_per_atom": 0, "magnetic_order": "none"}, "notes_on_the_results": {"notes": ["The conductivity would be 26% higher without four-phonon scattering, and unchanged in the relaxation-time approximation.", "Our own correction for the longest sound waves, which phono3py's mesh samples poorly, gives 16% of the conductivity.", "The grains' walls are taken to scatter every phonon. The conductivity in grains includes 0.45 W/(m K) of tunnelling, which was calculated again with the walls' scattering added to the modes' widths.", "Tunnelling isn't calculated again for the mean values without four-phonon scattering and with one isotope of each element, but is held at 0.44 W/(m K).", "By the fitted force constants, the lowest optical mode at Γ is 54 cm⁻¹, moving the atoms mostly perpendicular to c, with 66% of its kinetic energy on N (59% on N2) and 34% on Ge (34% on Ge2); and the lowest mode of the waves that double the cell, at A, is 58 cm⁻¹, moving the atoms mostly perpendicular to c, with 39% of its kinetic energy on Ba, 36% on Ge (28% on Ge2), 13% on Y and 11% on N. A mode can be low because its atoms are heavy, so these shares needn't show which atom is held most loosely.", "A separate calculation of its harmonic spectrum, by frozen waves, found no imaginary mode at its own wavevectors."]}, "run_times": {"this_property": ["Drawing of randomly displaced supercells: 2 s on 4 vCPUs (AMD EPYC).", "r²SCAN single point, 58 runs: from 11 s (78 atoms, 2×2×2 k-mesh) to 74 s (78 atoms, 3×3×3 k-mesh) on 16 vCPUs, summing to 26 min.", "r²SCAN DFPT permittivity and Born charges with their ground state (26 atoms, 75 k-points, further k-points of its own for the field's response): 46 s on 16 vCPUs (AMD EPYC).", "phono3py and FourPhonon, phonon Boltzmann transport with three-phonon scattering and randomly sampled four-phonon processes, after a fit of force constants to given forces (26 atoms, 245 three-phonon q-points): 6.5 min on 16 vCPUs (AMD EPYC).", "Together these used 9.0 vCPU-hours."]}}